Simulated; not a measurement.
{"property": "how strain changes a point defect's energies", "host": "β-Ga2O3", "formula": "Ga2O3", "defect": "Zn on a site of Ga paired with Zr on a site of Ga", "symbol": "Zn_Ga–Zr_Ga", "method": "Plane-wave PAW DFT, in a supercell of 170 sites with one k-point away from Γ, Gaussian smearing of 0.01 eV and no symmetry, at 0 K and without vibrations, dispersion or spin–orbit coupling. Each charge starts from its own lowest site, structure and spin, which a search of many sites, rebonded shapes and random moves had found in r²SCAN and HSE06, without strain and with an older build. HSE06 relaxed the atoms to 0.005 eV/Å without strain, and to 0.01 at each strain of the series. DD-r²SCAN and r²SCAN each moved the atoms again, without strain. Each method has its own lattice and elastic constants, and its cutoff's middle is 510 eV in HSE06, 570 eV in DD-r²SCAN and 570 eV in r²SCAN. DD-r²SCAN is a dielectric-dependent global hybrid on r²SCAN, whose 26.5% of exact exchange is the inverse of r²SCAN's optical permittivity. G₀W₀ gives only the slope of the host's gap, on r²SCAN's orbitals and lattice and among 4×2×2 k-points, and warned that its gap or screening isn't converged. Each relaxed cell was searched for lower electronic states, with an open shell's net spin held. A strained one starts from the unstrained structure and magnetic order, so another form may come lower under strain. Dipoles come from the stress less the perfect supercell's, averaged over the defect's own symmetry. Charged formation energies have Kumagai and Oba's correction, with r²SCAN's static permittivity and its slope in the strain. Their dipoles take the band edge's own slope, in place of the program's estimated offset.", "known_error": "Against measurements, and as a share of their mean size, HSE06 missed the volumes of 12 dopants in Si, Ge, GaAs and diamond by 20% on average, the pressure shifts of 16 levels in Si, Ge, GaAs and InP by 19%, and the traceless dipoles of 6 defects in Si and diamond by 26%, with every clear sign right. Most of those levels' shifts are largely the band's own. No other host was checked, and so no oxide or nitride.", "definitions": "Strain and stress are positive in tension. The conventional cell's a lies along x and its b in the plane of x and y, and tensors are listed as xx, yy, zz, yz, xz and xy. The elastic dipole is minus the formation energy's slope in the strain, with the atoms' chemical potentials fixed. The relaxation volume is that energy's slope in the pressure, where 1 Å³ is 6.24 meV/GPa. It's the crystal's change of volume at a fixed number of sites. An atom's listed neighbours are only its nearest, and may leave out bonds that are over about a tenth longer. A charged defect's values depend on where its electrons go, and have the Fermi level tied to the valence band's top unless they name the conduction band. Where a strain splits either edge, dipoles and slopes take its mean, while the series takes the highest valence state and the lowest conduction one. Under biaxial strain the crystal is a film on the named plane with a free face, and under uniaxial stress a bar along the named direction with free sides, both by linear elasticity. The values hold only for the printed form and its copies under the host's symmetry. Any form on an unlike site or along an unlike bond wasn't strained, though it can lie close in energy and have slopes of the other sign.", "notes": ["All the methods share a supercell and k-point that needn't have the host's symmetry. Where an unpaired electron has nearly equal orbitals to choose from, that can pick one or turn the dipole."], "host_crystal": {"space_group": "C2/m", "a_b_c_Å": {"HSE06": [12.279, 3.042, 5.808], "DD-r²SCAN": [12.163, 3.017, 5.77], "r²SCAN": [12.256, 3.04, 5.809]}, "β_in_HSE06_degrees": 103.8, "volume_per_atom_Å3": {"HSE06": 10.53, "DD-r²SCAN": 10.28, "r²SCAN": 10.51}, "bulk_modulus_GPa": {"HSE06": 181, "DD-r²SCAN": 197, "r²SCAN": 181}, "elastic_constants_in_HSE06_GPa": {"C11": 246, "C12": 127, "C13": 135, "C15": -19, "C22": 357, "C23": 81, "C25": 14, "C33": 358, "C35": 8, "C44": 52, "C46": 18, "C55": 76, "C66": 99}, "band_gap_eV": {"HSE06": 4.19, "DD-r²SCAN": 5.74, "r²SCAN": 3.02}, "gap_under_pressure_meV_per_GPa": {"HSE06": 46.3, "DD-r²SCAN": 44.7, "r²SCAN": 45.0, "G₀W₀": 53.8}, "dipole_to_add_per_unit_charge_for_the_conduction_band_in_HSE06_eV": [8.4, 7.8, 9.0, 0.0, -0.6, 0.0]}, "states": [{"charge": 1, "net_spin_μB": 1, "structure_in_HSE06": {"point_group_within_0.04_Å": "1", "in_words": "One Zn has 4 O at 1.90 to 1.98 Å, and lies on a site of Ga, which in the perfect crystal has 4 neighbours at a mean 1.84 Å. One Zr has 6 O at 1.97 to 2.21 Å, and lies on a site of Ga, which in the perfect crystal has 6 neighbours at a mean 2.00 Å. The largest moments, in μB, are 0.66 on O.", "nearest_atoms_Å": ["Zn 0.03 0.74 1.46", "Zr -0.03 -0.74 -1.46", "O -1.36 0.77 2.75", "O 1.12 -0.82 1.58", "O -0.39 0.89 -0.42", "O 1.07 2.37 1.86", "O -0.39 -2.38 -0.34", "O 2.00 -0.76 -1.22", "O -2.00 -0.76 -2.27", "O 0.11 0.78 -3.04", "O 0.12 -2.30 -3.02"]}, "Bader_charges_and_volumes_in_HSE06": "Zn +1.36 e and 9.9 Å³; Zr +2.73 e and 9.8 Å³; the perfect host's Ga +2.01 e and 7.7 Å³; the perfect host's O -1.34 e and 12.4 Å³", "elastic_dipole_eV": {"HSE06": [15.2, 15.6, 9.6, 0.2, 0.4, -0.2], "DD-r²SCAN": [16.0, 16.9, 11.8, -0.1, 0.4, -0.3], "r²SCAN": [13.2, 14.9, 9.1, 0.0, 0.3, -0.2]}, "relaxation_volume_Å3": {"HSE06": 12.2, "DD-r²SCAN": 12.3, "r²SCAN": 11.1}, "relaxation_volume_with_the_Fermi_level_at_the_conduction_band_Å3": {"HSE06": 19.6, "DD-r²SCAN": 19.5, "r²SCAN": 18.4}, "slopes_of_the_formation_energy": {"meV_per_%_of_biaxial_strain": {"(0 0 1)": {"HSE06": -250, "DD-r²SCAN": -255, "r²SCAN": -224}}, "meV_per_%_of_strain_under_uniaxial_stress": {"[1 0 0]": {"HSE06": -77, "DD-r²SCAN": -75, "r²SCAN": -60}}}}, {"charge": 0, "net_spin_μB": 0, "structure_in_HSE06": {"point_group_within_0.1_Å": "1", "in_words": "One Zr has 6 O at 1.97 to 2.22 Å, and lies on a site of Ga, which in the perfect crystal has 6 neighbours at a mean 2.00 Å. One Zn has 5 O at 1.99 to 2.14 Å and 1 O at 2.30 Å, and lies on a site of Ga, which in the perfect crystal has 6 neighbours at a mean 2.00 Å.", "nearest_atoms_Å": ["Zr -0.01 1.54 -0.01", "Zn 0.01 -1.54 0.01", "O 0.41 0.08 -1.25", "O 0.42 -3.10 -1.16", "O -1.97 -1.43 -0.31", "O -2.03 1.59 -0.32", "O 0.33 3.21 -1.16", "O 1.95 -1.43 0.80", "O -0.13 0.15 1.56", "O 1.99 1.63 0.73", "O -0.14 -3.07 1.50", "O -0.15 3.18 1.48"]}, "Bader_charges_and_volumes_in_HSE06": "Zr +2.73 e and 9.7 Å³; Zn +1.40 e and 8.5 Å³", "elastic_dipole_eV": {"HSE06": [12.9, 14.4, 14.3, 0.0, 0.7, 0.0], "DD-r²SCAN": [14.1, 15.8, 15.5, 0.0, 0.6, -0.1], "r²SCAN": [12.8, 14.2, 14.0, 0.1, 0.5, 0.0]}, "relaxation_volume_Å3": {"HSE06": 12.2, "DD-r²SCAN": 12.2, "r²SCAN": 12.0}, "slopes_of_the_formation_energy": {"meV_per_%_of_biaxial_strain": {"(0 0 1)": {"HSE06": -187, "DD-r²SCAN": -203, "r²SCAN": -182}}, "meV_per_%_of_strain_under_uniaxial_stress": {"[1 0 0]": {"HSE06": -44, "DD-r²SCAN": -47, "r²SCAN": -42}}}}], "levels": [{"transition": "(+1/0)", "notes": ["These charges' lowest forms are different centres, on unlike sites, along unlike axes or with their parts exchanged. So this level and its shifts hold only if the defect can move from one to the other."], "above_the_valence_band_eV": {"HSE06": 0.61, "DD-r²SCAN": 1.3, "r²SCAN": 0.0}, "growth_of_its_distance_from_the_valence_band_meV_per_GPa": {"HSE06": 0, "DD-r²SCAN": -1, "r²SCAN": 5}, "growth_of_its_distance_from_the_conduction_band_meV_per_GPa": {"HSE06": 47, "DD-r²SCAN": 45, "r²SCAN": 40}}], "agreement_of_the_methods": "Each of the defect's volumes and slopes has 3 methods. Of the 9 that aren't close to zero, they differ on the sign of 1 (the shift of (+1/0) from the valence band), and their range is a median 11% of the largest size. They differ on the order of the charges' volumes.", "series_in_HSE06": {"hydrostatic_pressure": {"volume_change_%": [-1.5, 0.0, 1.5], "pressure_GPa": [2.8, 0.0, -2.63], "band_gap_eV": [4.316, 4.19, 4.065], "charge_+1": {"change_in_formation_energy_meV": [208, 0, -206], "the_same_at_the_conduction_band_meV": [333, 0, -331], "mean_distance_from_Zn_to_its_4_nearest_O_Å": [1.92, 1.93, 1.94], "mean_distance_from_Zr_to_its_5_nearest_O_Å": [2.065, 2.071, 2.077]}, "charge_0": {"change_in_formation_energy_meV": [207, 0, -204], "mean_distance_from_Zr_to_its_5_nearest_O_Å": [2.052, 2.058, 2.065], "mean_distance_from_Zn_to_its_5_nearest_O_Å": [2.057, 2.068, 2.079]}, "(+1/0)_between_different_centres_above_the_valence_band_eV": [0.615, 0.615, 0.616]}, "biaxial_strain_on_(0 0 1)": {"strain_%": [-2.0, -1.0, 0.0, 1.0, 2.0], "stress_GPa": [-7.17, -3.62, 0.0, 3.62, 7.17], "volume_change_per_unit_strain": 1.39, "band_gap_eV": [4.386, 4.293, 4.19, 4.038, 3.861], "rise_of_the_valence_top_beyond_its_mean_slope_meV": [-2, -1, 0, 41, 98], "charge_+1": {"change_in_formation_energy_meV": [466, 243, 0, -212, -411], "the_same_at_the_conduction_band_meV": [662, 346, 0, -364, -740], "mean_distance_from_Zn_to_its_4_nearest_O_Å": [1.915, 1.921, 1.93, 1.939, 1.949], "mean_distance_from_Zr_to_its_5_nearest_O_Å": [2.06, 2.065, 2.071, 2.077, 2.083]}, "charge_0": {"change_in_formation_energy_meV": [362, 185, 0, -189, -381], "mean_distance_from_Zr_to_its_5_nearest_O_Å": [2.05, 2.054, 2.058, 2.064, 2.07], "mean_distance_from_Zn_to_its_5_nearest_O_Å": [2.052, 2.059, 2.068, 2.078, 2.088]}, "(+1/0)_between_different_centres_above_the_valence_band_eV": [0.51, 0.557, 0.615, 0.637, 0.645]}, "uniaxial_stress_along_[1 0 0]": {"strain_%": [-1.0, 0.0, 1.0], "stress_GPa": [-1.6, 0.0, 1.59], "volume_change_per_unit_strain": 0.39, "band_gap_eV": [4.221, 4.19, 4.157], "charge_+1": {"change_in_formation_energy_meV": [76, 0, -75], "the_same_at_the_conduction_band_meV": [107, 0, -108], "mean_distance_from_Zn_to_its_4_nearest_O_Å": [1.928, 1.93, 1.931], "mean_distance_from_Zr_to_its_5_nearest_O_Å": [2.069, 2.071, 2.072]}, "charge_0": {"change_in_formation_energy_meV": [44, 0, -43], "mean_distance_from_Zr_to_its_5_nearest_O_Å": [2.057, 2.058, 2.061], "mean_distance_from_Zn_to_its_5_nearest_O_Å": [2.065, 2.068, 2.071]}, "(+1/0)_between_different_centres_above_the_valence_band_eV": [0.582, 0.615, 0.647]}}, "run_times": ["HSE06 relaxation and search for lower states of the perfect supercell, in the DFT code (170 atoms): 29 s on one H200.", "HSE06 relaxation and search for lower states, in the DFT code, 2 runs (170 atoms): 38 to 47 s each on one H100.", "HSE06 relaxations and searches for lower states under strain of the perfect supercell, in the DFT code, 2 runs (170 atoms): 53 to 57 s each on one H200.", "HSE06 relaxations and searches for lower states under strain of the perfect supercell, in the DFT code (170 atoms): 91 s on one H100.", "HSE06 relaxations and searches for lower states under strain, in the DFT code, 2 runs (170 atoms): 235 s each on one H100.", "DD-r²SCAN relaxation and search for lower states of the perfect supercell, in the DFT code (170 atoms): 42 s on one H200.", "DD-r²SCAN relaxation and search for lower states, in the DFT code, 2 runs (170 atoms): 42 to 59 s each on one H100.", "r²SCAN relaxation and search for lower states of the perfect supercell, in the DFT code (170 atoms): 139 s on 8 vCPUs (AMD EPYC).", "r²SCAN relaxation and search for lower states, in the DFT code, 2 runs (170 atoms): 273 to 443 s each on 8 vCPUs (AMD EPYC 9755)."]}